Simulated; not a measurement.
{"series": "Guests in Ni₂Si, on the Si site", "what_changes": "the guest", "about": "These values are gathered from the members' own records, and the series may have further members that aren't given here. A pair of members is compared in the methods that have both. The methods disagree on it if two put it in opposite orders, each by more than any stated margin, and it's otherwise too close to tell if one is within that margin. Signs are counted likewise. A percentage is null where the mean size is within the margin. Agreement between methods doesn't show that they're right.", "quantities": [{"quantity": "the solution energy from the guest's element, with the replaced atom going to its own pure element, in eV", "methods_and_checks": ["Calculated in the DFT code at 0 K, at r²SCAN's structures, which began from a learned potential's search. The other methods are single points. These solution energies haven't been checked against measurements."], "members": [{"member": "Li", "r²SCAN": 0.96, "PBEsol": 1.16, "RPBE": 0.8, "optB86b-vdW": 0.86}, {"member": "Be", "r²SCAN": 0.4, "PBEsol": 0.56, "RPBE": 0.32, "optB86b-vdW": 0.35}, {"member": "Na", "r²SCAN": 3.07, "PBEsol": 3.38, "RPBE": 2.94, "optB86b-vdW": 2.89}, {"member": "Mg", "r²SCAN": 1.15, "PBEsol": 1.35, "RPBE": 1.0, "optB86b-vdW": 1.0}, {"member": "Al", "r²SCAN": -0.05, "PBEsol": 0.16, "RPBE": -0.07, "optB86b-vdW": -0.07}, {"member": "K", "r²SCAN": 6.19, "PBEsol": 6.23, "RPBE": 5.93, "optB86b-vdW": 5.58}, {"member": "Ca", "r²SCAN": 2.87, "PBEsol": 2.93, "RPBE": 2.64, "optB86b-vdW": 2.38}, {"member": "Sc", "r²SCAN": 0.65, "PBEsol": 0.8, "RPBE": 0.58, "optB86b-vdW": 0.44}, {"member": "Ti", "r²SCAN": 0.51, "PBEsol": 0.7, "RPBE": 0.52, "optB86b-vdW": 0.45}, {"member": "V", "r²SCAN": 1.48, "PBEsol": 1.69, "RPBE": 1.45, "optB86b-vdW": 1.46}, {"member": "Cr", "r²SCAN": 2.02, "PBEsol": 2.45, "RPBE": 1.96, "optB86b-vdW": 2.13}, {"member": "Mn", "r²SCAN": 1.1, "PBEsol": 1.82, "RPBE": 1.24, "optB86b-vdW": 1.46}, {"member": "Fe", "r²SCAN": 1.58, "PBEsol": 1.98, "RPBE": 1.56, "optB86b-vdW": 1.69}, {"member": "Co", "r²SCAN": 1.7, "PBEsol": 2.23, "RPBE": 1.83, "optB86b-vdW": 1.96}, {"member": "Cu", "r²SCAN": 1.4, "PBEsol": 1.56, "RPBE": 1.27, "optB86b-vdW": 1.3}, {"member": "Zn", "r²SCAN": 0.81, "PBEsol": 1.0, "RPBE": 0.78, "optB86b-vdW": 0.76}, {"member": "Ga", "r²SCAN": 0.47, "PBEsol": 0.59, "RPBE": 0.46, "optB86b-vdW": 0.43}, {"member": "Ge", "r²SCAN": 0.87, "PBEsol": 0.84, "RPBE": 0.78, "optB86b-vdW": 0.74}, {"member": "Y", "r²SCAN": 2.17, "PBEsol": 2.23, "RPBE": 1.85, "optB86b-vdW": 1.74}, {"member": "Zr", "r²SCAN": 1.3, "PBEsol": 1.4, "RPBE": 1.11, "optB86b-vdW": 1.06}, {"member": "Nb", "r²SCAN": 1.86, "PBEsol": 2.01, "RPBE": 1.73, "optB86b-vdW": 1.75}, {"member": "Mo", "r²SCAN": 2.88, "PBEsol": 2.98, "RPBE": 2.69, "optB86b-vdW": 2.73}, {"member": "Ru", "r²SCAN": 3.01, "PBEsol": 3.29, "RPBE": 2.87, "optB86b-vdW": 2.99}, {"member": "Rh", "r²SCAN": 2.31, "PBEsol": 2.5, "RPBE": 2.06, "optB86b-vdW": 2.17}, {"member": "Pd", "r²SCAN": 1.94, "PBEsol": 2.04, "RPBE": 1.68, "optB86b-vdW": 1.74}, {"member": "Ag", "r²SCAN": 2.56, "PBEsol": 2.59, "RPBE": 2.29, "optB86b-vdW": 2.29}, {"member": "Cd", "r²SCAN": 2.25, "PBEsol": 2.34, "RPBE": 2.1, "optB86b-vdW": 2.03}, {"member": "In", "r²SCAN": 1.88, "PBEsol": 2.03, "RPBE": 1.84, "optB86b-vdW": 1.78}, {"member": "Sn", "r²SCAN": 1.82, "PBEsol": 1.91, "RPBE": 1.68, "optB86b-vdW": 1.69}, {"member": "Sb", "r²SCAN": 2.22, "PBEsol": 2.2, "RPBE": 2.02, "optB86b-vdW": 2.05}, {"member": "La", "r²SCAN": 3.72, "PBEsol": 3.64, "RPBE": 3.17, "optB86b-vdW": 3.13}, {"member": "Hf", "r²SCAN": 1.03, "PBEsol": 1.18, "RPBE": 0.94, "optB86b-vdW": 0.87}, {"member": "Ta", "r²SCAN": 1.66, "PBEsol": 1.81, "RPBE": 1.55, "optB86b-vdW": 1.56}, {"member": "W", "r²SCAN": 2.93, "PBEsol": 3.0, "RPBE": 2.75, "optB86b-vdW": 2.77}, {"member": "Re", "r²SCAN": 3.36, "PBEsol": 3.49, "RPBE": 3.18, "optB86b-vdW": 3.24}, {"member": "Os", "r²SCAN": 3.56, "PBEsol": 3.72, "RPBE": 3.31, "optB86b-vdW": 3.4}, {"member": "Ir", "r²SCAN": 2.67, "PBEsol": 2.88, "RPBE": 2.4, "optB86b-vdW": 2.52}, {"member": "Pt", "r²SCAN": 1.91, "PBEsol": 2.09, "RPBE": 1.64, "optB86b-vdW": 1.75}, {"member": "Bi", "r²SCAN": 3.91, "PBEsol": 3.82, "RPBE": 3.54, "optB86b-vdW": 3.53}], "agreement": {"margin": 0.05, "all methods": {"on_each_member's_sign": {"agree": 38, "disagree": 1}, "on_each_pair's_order": {"agree": 684, "disagree": 22, "too_close_to_tell": 35}}, "PBEsol against r²SCAN": {"on_each_member's_sign": {"agree": 38, "disagree": 0, "too_close_to_tell": 1}, "on_each_pair's_order": {"agree": 701, "disagree": 15, "too_close_to_tell": 25}, "mean_difference": 0.165, "mean_absolute_difference_as_percent_of_the_mean_size": 8.8, "mean_absolute_difference_in_changes_between_members_as_percent_of_their_mean_size": 11.9}, "RPBE against r²SCAN": {"on_each_member's_sign": {"agree": 38, "disagree": 0, "too_close_to_tell": 1}, "on_each_pair's_order": {"agree": 707, "disagree": 8, "too_close_to_tell": 26}, "mean_difference": -0.147, "mean_absolute_difference_as_percent_of_the_mean_size": 8.1, "mean_absolute_difference_in_changes_between_members_as_percent_of_their_mean_size": 10.9}, "optB86b-vdW against r²SCAN": {"on_each_member's_sign": {"agree": 38, "disagree": 0, "too_close_to_tell": 1}, "on_each_pair's_order": {"agree": 696, "disagree": 16, "too_close_to_tell": 29}, "mean_difference": -0.142, "mean_absolute_difference_as_percent_of_the_mean_size": 9.2, "mean_absolute_difference_in_changes_between_members_as_percent_of_their_mean_size": 14.9}}}]}